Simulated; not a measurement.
{"formula": "MgNb2O4", "space_group": "Pbcm", "property": "band gap", "method": {"name": "HSE06, without phonons or spin–orbit coupling, but for the values that name the coupling", "program": "dft", "known_error": "In our tests on 25 oxides of early transition metals to which it gave 2 to 4 eV, HSE06 missed the measured gap, mostly an edge of absorption, by 0.4 eV on average, and was usually too wide."}, "notes": ["HSE06's band edges were sought on its k-mesh, at points where the ground state's bands lie at or near their edges, and where its own levels pointed to a narrower gap. So a place that symmetry doesn't fix is usually taken from those bands, and is only rough.", "Coordinates of k are in the reciprocal axes of the conventional cell.", "The remaining notes are on the crystal's structure and ground state.", "The crystal lies 37 meV per atom above another structure of this formula, one from our own calculations in space group Pnnm."], "values": {"band_gap_eV": 2.01, "gap_type": "indirect", "valence_top_at": "Γ", "conduction_bottom_at": "near k = (0, 0, 0.4)", "least_direct_gap_eV": 2.33, "least_direct_gap_at": "Γ", "band_gap_with_spin_orbit_eV": 2.0}, "structure": {"cell": {"a": 4.997, "b": 11.007, "c": 5.773}, "sites": [["Mg", "4d", 0.1876, 0.0034, 0.25], ["Nb", "4c", 0.344, 0.25, 0], ["Nb", "4d", 0.1603, 0.7443, 0.25], ["O", "4d", 0.477, 0.866, 0.25], ["O", "4d", 0.4948, 0.1298, 0.25], ["O", "8e", 0.0082, 0.1267, 0.5032]], "relaxed_in": "r²SCAN", "starting_structure": "a guess, made by putting other elements into another crystal's structure, and relaxing or resizing it with learned potentials"}, "ground_state": {"method": "r²SCAN", "program": "dft", "energy_above_hull_meV_per_atom": 37, "band_gap_eV": 1.49, "magnetic_order": "none"}, "notes_on_the_results": {"notes": ["The gap with spin–orbit coupling is HSE06's, less the 0.01 eV that the coupling takes from the gap in r²SCAN on this structure."]}, "run_times": {"this_property": ["HSE06 single point with band energies (28 atoms, 64 k-points, bands at 2 k-points): 67 s on 16 vCPUs (AMD EPYC).", "r²SCAN+SOC single point with band energies (28 atoms, 36 k-points, with a search for the band edges over many further k-points): 24 s on 16 vCPUs (AMD EPYC).", "Together these used 24 vCPU-minutes.", "Of these, the runs added for a study of the band edges with spin–orbit coupling (methods run: r²SCAN+SOC) used 6.4 vCPU-minutes.", "A calculation may also rest on runs that weren't added for it."]}}